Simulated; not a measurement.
{"formula": "Sc2ZnGa3", "space_group": "P3m1", "property": "plasma frequency and Fermi velocity", "method": {"name": "r²SCAN", "program": "The DFT code and BoltzTraP2 26.3.1", "known_error": "In our tests on 28 metals, its plasma frequencies missed the measured ones by 13% in the median and were mostly too high, most of all in the magnets Fe and FeSn, at 1.7 and 2.6 times the measured."}, "notes": ["BoltzTraP2 interpolated the bands from 238 irreducible k-points. The sums over the Fermi surface are at 300 K, without spin–orbit coupling. The plasma frequency is Drude's, unscreened. All electrons are taken to have one mean free path λ, which isn't calculated. Correlations that make electrons heavier are left out."], "caution": "The crystal's structure or ground state is in some doubt; see the notes after the results.", "values": {"plasma_frequency_eV": 3.25, "rms_fermi_velocity_1e5_m_per_s": 4.04, "resistivity_times_mean_free_path_1e-16_ohm_m2": 20.2, "lowest_plasma_frequency_eV": 1.72, "highest_plasma_frequency_eV": 3.79, "resistivity_times_mean_free_path_along_best_axis_1e-16_ohm_m2": 15.5, "resistivity_times_mean_free_path_along_worst_axis_1e-16_ohm_m2": 51.8}, "structure": {"cell": {"a": 4.287, "c": 6.563}, "sites": [["Sc", "1a", 0, 0, 0], ["Sc", "1a", 0, 0, 0.4913], ["Zn", "1b", "1/3", "2/3", 0.2126], ["Ga", "1b", "1/3", "2/3", 0.7825], ["Ga", "1c", "2/3", "1/3", 0.2702], ["Ga", "1c", "2/3", "1/3", 0.7104]], "relaxed_in": "r²SCAN", "starting_structure": "a guess, made by putting other elements into another crystal's structure, and relaxing or resizing it with learned potentials"}, "ground_state": {"method": "r²SCAN", "program": "dft", "energy_above_hull_meV_per_atom": 1, "magnetic_order": "none"}, "notes_on_the_results": {"notes": ["The plasma frequency is 3.79 eV in the ab plane and 1.72 along c, with a root mean square of 3.25. On their own k-mesh, these sums have 0.43 states per eV and atom at the Fermi level.", "The resistivity times λ is 15.5 × 10⁻¹⁶ Ω m² in the ab plane and 51.8 along c, with a harmonic mean of 20.2.", "The remaining notes are on the crystal's structure and ground state.", "Learned potentials relaxed some other structures of this formula and put them higher, and DFT didn't calculate them, so one may still be lower."]}, "run_times": {"this_property": ["r²SCAN single point with band energies, 3 runs (6 atoms, 450 k-points): from 19 s (bands at 94 k-points) to 29 s (bands at 320 k-points) on 4 vCPUs (AMD EPYC), summing to 70 s.", "BoltzTraP2, band interpolation and Boltzmann transport, 2 runs (6 atoms, 5 bands): 5 s (238 irreducible k-points) and 6 s (94 irreducible k-points) on 4 vCPUs (AMD EPYC).", "Together these used 5.4 vCPU-minutes."]}}